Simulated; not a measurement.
{"material": "Fm-3m Ir(111) on P6₃mc BeO(0001)A", "family": "metals on semiconductors and insulators", "design": {"substrate": "BeO", "film": "Ir", "fit": 1}, "method": "One abrupt interface between two stoichiometric slabs in vacuum, at 0 K, with the film strained to the substrate. Indices are on the axes of each space group's standard setting. Each crystal was relaxed beforehand in r²SCAN+rVV10 in VASP. The learned potential PET-MAD ranked its faces and endings, and with D3 chose the arrangement, and but for magnetic metals and some other magnets set the film's thinning and inner displacements and each slab's far face, which DFT holds as they are. r²SCAN+rVV10 in our DFT code (PAW, 480 eV, dipole correction) relaxed up to 6 Å on each side of the interface, and the same atoms of each slab alone, for up to three pairs of endings. The values are those of the pair with the highest work of separation less the cost of its two cuts, which is the potential's less what the bare slabs gain in DFT. Band edges are those of the unstrained bulk crystals in HSE06, plus any spin–orbit shift from r²SCAN in VASP, lined up by the atoms' potentials in each slab's middle, and followed to the interface along any field there.", "check_against_measurements": {"summary": "The barriers were compared with published measurements on 249 pairs, whatever face was measured and with a pair's two barriers related by its measured gap, and were 0.45 eV off for electrons and 0.53 for holes (root mean square), with the largest misses on wide gaps. Their differences between two substrates under one metal beat predicting none, though for electrons only narrowly without the gaps of over 5 eV, but those between two metals on one substrate didn't: they were 0.44 eV off against 0.38, though 70% of those measured at 0.2 eV or more had the right sign. The works were compared with those of 62 pairs, mostly from liquid drops on ceramics or glass and then raised by 28% (the median by which the solid metals' calculated surface energies exceed their liquids' measured surface tensions), and were 0.76 J/m² too high on average, most of all on nitrides, SiC and diamond, and their differences were worse than predicting none (1.04 against 0.54 J/m²). The dipole is unchecked. Where two metals' barriers were calculated to differ by 0.65 eV or more, the measured difference was typically a third of that, so a ranking of metals is the calculation's, and may not hold in real contacts. The 25 electron barriers that were calculated at 0.6 eV or less, with 1.5 eV or more for holes, were 0.5 eV too low on average. About a fifth of the library was added after this comparison: most of its magnets, ordered alloys and semimetals, every crystal of over 24 atoms, and those with Pr, Nd or a noble gas. Eleven electron barriers with those metals, seven of them Cr's, were then 0.77 eV off, or 0.43 without Cr on BN, which was 2.2 eV too low. Three more were stopped unfinished.", "properties": {"electron barrier": {"bar": "missed, with an error in a change of substrate of 0.63 eV, against a bar of 0.40 and 1.31 for predicting no change", "least_change_taken_as_resolved": "0.65 eV"}, "hole barrier": {"bar": "missed, with an error in a change of substrate of 0.80 eV, against a bar of 0.40 and 1.71 for predicting no change", "least_change_taken_as_resolved": "0.8 eV"}}, "failed": {"a barrier's change between two metals on one substrate": "an error of 0.44 eV, against a bar of 0.40 and 0.38 for predicting no change", "work of separation": "an error in a change of 1.04 J/m², against a bar of 0.45 and 0.54 for predicting no change"}}, "known_limit": "Against measurements of liquid metals on crystals with a gap, this method's works of separation did worse than predicting no change. They are those of ideal, clean faces, and can be many times the measured ones, above all on diamond, SiC and nitrides.", "warnings": ["Nothing tests how far the two crystals would react in time, or whether this interface could be grown. Other faces, endings or oxygen contents can give very different values."], "caution": "Some of these results are doubtful; see the notes after them.", "substrate": {"formula": "BeO", "space_group": "P6_3mc", "lattice_lengths_A": [2.689, 2.689, 4.366], "face": "(0001)A", "cells_in_the_ending": 4, "outer_planes_before_relaxing": "Be₃, O₄ at 0.5 Å, Be₄ at 2.2 Å, O₄ at 2.7 Å", "on_the_relaxed_bare_face": "each element's outermost atom lies at a depth of 0.0 Å for Be and 0.2 Å for O", "hse06_gap_eV": 9.59, "r2scan_rvv10_gap_without_spin_orbit_coupling_eV": 8.51, "spin_orbit_coupling_included": false, "bare_ionisation_energy_eV": 7.41, "bare_electron_affinity_eV": -2.19}, "film": {"formula": "Ir", "space_group": "Fm-3m", "lattice_lengths_A": [3.833, 3.833, 3.833], "face": "(111)", "cells_in_the_ending": 1, "outer_planes_before_relaxing": "Ir, Ir at 2.2 Å", "note": "The lattice lengths are the unstrained crystal's, and the bare levels the strained film's.", "bare_work_function_eV": 5.64}, "fit": "4 cells of Ir(111) on 4 of BeO(0001)A, with [01-1] along [11-20], in 25.0 Å² and 96 atoms; the film is strained by −0.8% and −0.8% in the plane and +0.6% along its normal", "values": {"electron_barrier_eV": 5.77, "hole_barrier_eV": 3.82, "work_of_separation_J_per_m2": 1.17, "shortest_distance_across_A": 2.43, "interface_dipole_eV": 2.06}, "standard_errors": {"work_of_separation_J_per_m2": 0.21, "electron_barrier_eV": 0.48, "hole_barrier_eV": 0.48, "interface_dipole_eV": 0.83, "shortest_distance_across_A": 0.21}, "definitions": {"electron_barrier_eV": "The substrate's conduction edge less the Fermi level.", "hole_barrier_eV": "The Fermi level less the substrate's valence edge.", "work_of_separation_J_per_m2": "The energy to part the interface into two relaxed slabs, with the film still strained.", "shortest_distance_across_A": "The shortest distance between an atom of the substrate and one of the film.", "interface_dipole_eV": "How far joining raises the film's levels against the substrate's, from where a common vacuum level puts them.", "standard_errors": "Rough allowances for tied endings, a field in a slab, charge in r²SCAN's bands or a semimetal's gap on the k-mesh. They aren't statistical, and leave out the method's own error."}, "search": ["the learned potential PET-MAD, with D3's dispersion, relaxed 32 placings of 2 pairs of endings, and has a work of separation of 1.45 J/m² for this one", "BeO(0001)A is made neutral by a partly filled outer plane, and ends, before relaxing and in 4 cells of its face, in Be₃, O₄ at 0.5 Å, Be₄ at 2.2 Å, O₄ at 2.7 Å"], "other_endings": ["in the same DFT with BeO ending in O, Be₄ at 1.7 Å, O₄ at 2.2 Å, which ranks 0.04 J/m² behind: electron barrier 4.92 eV, hole barrier 4.67 eV, dipole +0.46 eV and work of separation 1.60 J/m², with a bare ionisation energy of 9.86 eV for BeO and Ir–O nearest across (its joined cell's furthest atom, of O, moved 0.27 Å; less sure, for a field in a slab, states deep in a bare slab's gap and a rearranged bare slab)", "another pair of endings ties with the first, in this ranking or in the potential's alone, so its values could have come first"], "bonding": "shortest distance across 2.43 Å (Ir–O, the film's atom first); contacts within 1.17 times their covalent radii and 0.7 Å of both atoms' shortest: Ir–Be 35.9 per nm² at 2.60–2.67 Å", "structure": {"cell_A": [[5.377, 0.0, 0.0], [-2.689, 4.657, 0.0], [0.0, 0.0, 44.8]], "symbols": "Be O O O O Be Be Be Be O O O O Be Be Be Be O O O O Be Be Be Be O O O O Be Be Be Be O O O O Be Be Be Be O O O O Be Be Be Be O O O O Be Be Be Be O O O O Be Be Be Be O O O O Be Be Be Ir Ir Ir Ir Ir Ir Ir Ir Ir Ir Ir Ir Ir Ir Ir Ir Ir Ir Ir Ir Ir Ir Ir Ir", "substrate_atoms": 72, "positions_from_the_learned_potential_A": [[-1.34, 2.33, 6.66], [4.03, 0.87, 7.23], [2.77, 3.06, 7.23], [1.34, 0.78, 7.38], [-0.08, 3.06, 7.23], [1.34, 3.88, 7.62], [2.6, 1.5, 7.88], [-1.34, 3.99, 7.88], [0.09, 1.5, 7.88], [1.34, 3.88, 9.37], [2.69, 1.55, 9.49], [-1.35, 3.88, 9.49], [-0.0, 1.55, 9.49], [4.03, 0.77, 9.99], [2.68, 3.11, 9.99], [1.34, 0.78, 10.02], [0.01, 3.11, 9.99], [4.03, 0.78, 11.64], [2.69, 3.1, 11.64], [1.34, 0.78, 11.64], [-0.0, 3.1, 11.64], [1.34, 3.88, 12.17], [2.69, 1.55, 12.17], [-1.34, 3.88, 12.17], [-0.0, 1.55, 12.17], [1.34, 3.88, 13.82], [2.69, 1.55, 13.82], [-1.34, 3.88, 13.82], [-0.0, 1.55, 13.82], [4.03, 0.78, 14.36], [2.69, 3.1, 14.36], [1.34, 0.78, 14.36], [-0.0, 3.1, 14.36], [4.03, 0.78, 16.01], [2.69, 3.1, 16.01], [1.34, 0.78, 16.01], [-0.0, 3.1, 16.01], [1.34, 3.88, 16.54], [2.69, 1.55, 16.54], [-1.34, 3.88, 16.54], [-0.0, 1.55, 16.54], [1.34, 3.88, 18.19], [2.69, 1.55, 18.19], [-1.34, 3.88, 18.19], [-0.0, 1.55, 18.19], [4.03, 0.78, 18.72], [2.69, 3.1, 18.72], [1.34, 0.78, 18.72], [-0.0, 3.1, 18.72], [4.03, 0.78, 20.37], [2.69, 3.1, 20.37], [1.34, 0.78, 20.37], [-0.0, 3.1, 20.37], [1.34, 3.88, 20.91], [2.69, 1.55, 20.91], [-1.34, 3.88, 20.91], [-0.0, 1.55, 20.91], [1.34, 3.88, 22.57], [2.69, 1.55, 22.57], [-1.34, 3.87, 22.57], [-0.01, 1.55, 22.57], [4.03, 0.74, 23.11], [2.66, 3.12, 23.11], [1.34, 0.77, 22.99], [0.03, 3.12, 23.11], [4.03, 0.82, 24.77], [2.73, 3.08, 24.77], [1.34, 0.77, 24.66], [-0.04, 3.08, 24.77], [2.69, 1.55, 25.06], [-1.35, 3.87, 25.06], [-0.01, 1.55, 25.06], [-1.34, 2.34, 38.14], [-1.34, 3.89, 35.96], [2.69, 3.11, 33.75], [-1.34, 2.33, 31.51], [-1.34, 3.87, 29.3], [2.68, 3.11, 27.09], [2.69, 0.01, 38.14], [2.69, 1.56, 35.96], [1.34, 0.78, 33.75], [2.69, 0.0, 31.5], [2.7, 1.56, 29.3], [1.35, 0.78, 27.18], [1.35, 2.34, 38.14], [1.35, 3.89, 35.96], [-0.0, 3.11, 33.75], [1.35, 2.33, 31.5], [1.35, 3.88, 29.29], [0.02, 3.11, 27.09], [0.0, 0.01, 38.14], [0.0, 1.56, 35.96], [4.03, 0.78, 33.75], [0.0, 0.0, 31.5], [-0.01, 1.56, 29.3], [4.04, 0.76, 27.09]], "relaxed_positions_A": [[-1.34, 2.33, 6.66], [4.03, 0.87, 7.23], [2.77, 3.06, 7.23], [1.34, 0.78, 7.38], [-0.08, 3.06, 7.23], [1.34, 3.88, 7.62], [2.6, 1.5, 7.88], [-1.34, 3.99, 7.88], [0.09, 1.5, 7.88], [1.34, 3.88, 9.37], [2.69, 1.55, 9.49], [-1.35, 3.88, 9.49], [-0.0, 1.55, 9.49], [4.03, 0.77, 9.99], [2.68, 3.11, 9.99], [1.34, 0.78, 10.02], [0.01, 3.11, 9.99], [4.03, 0.78, 11.64], [2.69, 3.1, 11.64], [1.34, 0.78, 11.64], [0.0, 3.1, 11.64], [1.34, 3.88, 12.17], [2.69, 1.55, 12.17], [-1.34, 3.88, 12.17], [0.0, 1.55, 12.17], [1.34, 3.88, 13.82], [2.69, 1.55, 13.82], [-1.34, 3.88, 13.82], [0.0, 1.55, 13.82], [4.03, 0.78, 14.36], [2.69, 3.1, 14.36], [1.34, 0.78, 14.36], [0.0, 3.1, 14.36], [4.03, 0.78, 16.01], [2.69, 3.1, 16.01], [1.34, 0.78, 16.01], [0.0, 3.1, 16.01], [1.34, 3.88, 16.54], [2.69, 1.55, 16.54], [-1.34, 3.88, 16.54], [0.0, 1.55, 16.54], [1.34, 3.88, 18.19], [2.69, 1.55, 18.19], [-1.34, 3.88, 18.19], [0.0, 1.55, 18.19], [4.03, 0.78, 18.72], [2.69, 3.1, 18.72], [1.34, 0.78, 18.72], [0.0, 3.1, 18.72], [4.03, 0.78, 20.37], [2.69, 3.1, 20.37], [1.34, 0.78, 20.37], [0.0, 3.1, 20.37], [1.34, 3.88, 20.91], [2.69, 1.55, 20.91], [-1.34, 3.88, 20.91], [0.0, 1.55, 20.91], [1.34, 3.88, 22.55], [2.69, 1.55, 22.55], [-1.34, 3.88, 22.55], [-0.0, 1.55, 22.55], [4.03, 0.75, 23.12], [2.67, 3.12, 23.12], [1.34, 0.78, 23.01], [0.02, 3.12, 23.12], [4.03, 0.83, 24.74], [2.74, 3.08, 24.74], [1.34, 0.78, 24.66], [-0.05, 3.08, 24.74], [2.71, 1.56, 25.08], [-1.34, 3.86, 25.08], [-0.01, 1.56, 25.08], [-1.36, 2.34, 38.21], [-1.36, 3.89, 36.04], [2.67, 3.11, 33.83], [-1.36, 2.34, 31.59], [-1.36, 3.88, 29.39], [2.68, 3.11, 27.17], [2.68, 0.01, 38.21], [2.68, 1.56, 36.04], [1.33, 0.79, 33.83], [2.67, 0.01, 31.59], [2.68, 1.56, 29.39], [1.35, 0.77, 27.23], [1.33, 2.34, 38.21], [1.33, 3.89, 36.04], [-0.02, 3.11, 33.83], [1.33, 2.34, 31.59], [1.33, 3.89, 29.39], [0.02, 3.11, 27.17], [-0.01, 0.01, 38.21], [-0.01, 1.56, 36.04], [4.02, 0.79, 33.83], [-0.02, 0.01, 31.59], [-0.02, 1.57, 29.39], [4.04, 0.75, 27.17]], "largest_force_eV_per_A": 0.019}, "notes_on_the_results": {"warnings": ["The slab of BeO carries a field, by which its levels are put 1.45 eV higher at the interface than in its middle. The values are less sure for that.", "Alone, the slab of BeO has states deep in its gap, as a face that isn't fully reconstructed does. Its bare levels, the dipole and the work may therefore be far from a real surface's, and so may the line-up where the crystals hardly bond."]}, "run_times": ["structure search with the learned potential PET-MAD and D3 (96 atoms): 289 s on 16 vCPUs (AMD EPYC).", "r²SCAN+rVV10 potentials and edges of a bulk crystal in our DFT code (4 atoms): 3 s on 16 vCPUs (AMD EPYC).", "HSE06 band edges of a bulk crystal in our DFT code (4 atoms): 4 s on 16 vCPUs (AMD EPYC).", "r²SCAN+rVV10 relaxation of a slab in our DFT code (96 atoms): 564 s on 16 vCPUs (AMD EPYC).", "r²SCAN+rVV10 single point of a slab in our DFT code, 5 runs (24 to 96 atoms): 38 to 196 s each on 16 vCPUs (AMD EPYC, Intel Xeon).", "r²SCAN+rVV10 relaxation of a slab in our DFT code, 4 runs (24 to 96 atoms): 31 to 310 s each on 16 vCPUs (AMD EPYC, Intel Xeon)."]}